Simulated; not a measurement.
{"series": "The size of Pd on a site of Al in crystals with a gap, at the charge +1", "what_changes": "the host", "about": "These values are gathered from the members' own records, and the series may have further members that aren't given here. A pair of members is compared in the methods that have both. The methods disagree on it if two put it in opposite orders, each by more than any stated margin, and it's otherwise too close to tell if one is within that margin. Signs are counted likewise. A percentage is null where the mean size is within the margin. Agreement between methods doesn't show that they're right.", "quantities": [{"quantity": "the relaxation volume with the Fermi level tied to the conduction band's edge, in Å³", "methods_and_checks": ["Plane-wave PAW DFT, from supercells' stresses, with each method on its own lattice. Against measurements, and as a share of their mean size, HSE06 missed the volumes of 12 dopants in Si, Ge, GaAs and diamond by 20% on average, the pressure shifts of 16 levels in Si, Ge, GaAs and InP by 19%, and the traceless dipoles of 6 defects in Si and diamond by 26%, with every clear sign right. Most of those levels' shifts are largely the band's own. No other host was checked, and so no oxide or nitride."], "members": [{"member": "wurtzite AlN", "HSE06": 12.2, "DD-r²SCAN": 12.2, "r²SCAN": 12.4}, {"member": "α-Al2O3", "HSE06": 13.4, "DD-r²SCAN": 13.0, "r²SCAN": 13.7}], "agreement": {"margin": 0.7, "all methods": {"on_each_member's_sign": {"agree": 2, "disagree": 0}, "on_each_pair's_order": {"agree": 1, "disagree": 0}}, "DD-r²SCAN against HSE06": {"on_each_member's_sign": {"agree": 2, "disagree": 0}, "on_each_pair's_order": {"agree": 1, "disagree": 0}, "mean_difference": -0.2, "mean_absolute_difference_as_percent_of_the_mean_size": 1.6, "mean_absolute_difference_in_changes_between_members_as_percent_of_their_mean_size": 33.3}, "r²SCAN against HSE06": {"on_each_member's_sign": {"agree": 2, "disagree": 0}, "on_each_pair's_order": {"agree": 1, "disagree": 0}, "mean_difference": 0.25, "mean_absolute_difference_as_percent_of_the_mean_size": 2.0, "mean_absolute_difference_in_changes_between_members_as_percent_of_their_mean_size": 8.3}}}]}